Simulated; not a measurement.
{"property": "ideal shear strength", "host": "InAs", "host_structure": "zinc-blende", "load": "shear on (1 1 1) along [-1 -1 2]", "series": ["Ideal strengths of zinc-blende InAs", "The ideal strength of zinc-blende crystals in shear on (1 1 1) along [-1 -1 2]"], "definition": "The crystal's (1 1 1) planes, whose normal is z, are sheared evenly towards [-1 -1 2], which is x, with its atoms and the other five stresses relaxed. The ideal strength is the first peak of the true stress against the engineering strain, along a path that keeps the cell's periodicity and the symmetry that the load leaves. It is an upper bound for a crystal with no defects, and real ones usually fail far below it.", "method": "r²SCAN, PBEsol and RPBE each relaxed the crystal and followed its own path, in VASP 6.6.1 (a patched build), in a cell of 2 atoms with 4,096 k-points and Gaussian smearing of 0.1 eV. All values are from plane waves to 600 eV and the PAW datasets In_d_GW and As_d. Stresses were corrected for the basis's Pulay stress. An optimiser of ours relaxed whatever the load's symmetry leaves free, until what was left should change the stress by about 1% or 0.02 GPa, though a point, even the peak, can be some 6% high where the crystal is about to give way. The highest point was then nudged, within that symmetry, and relaxed again more tightly. A fall of under 2% or 0.03 GPa isn't counted as a peak. The peak is the highest calculated point, so its strain can be off by half a step, and its stress can be about 2% low. HSE06 is a single point at r²SCAN's peak, on 125 k-points. Its stress is the slope of its energy along that path, with r²SCAN's change to the finer mesh added, so it only estimates its own peak. The runs had no spin, and at the highest stress a start from parallel moments found no lower state. r²SCAN's path was tested near its highest stress, and further back if it was unstable there. The test took the phonons by finite displacements (Phonopy), at the 16 wavevectors of a supercell of 32 atoms with 54 k-points, and long waves in every direction from the elastic constants under that stress. It misses instabilities at other wavevectors, and any that has healed by that strain. Wavevectors are in the conventional cell's reciprocal vectors. Gaps are those on the k-mesh. There is no spin–orbit coupling, zero-point motion or temperature.", "known_errors": "On the cases calculated so far, the main method missed its check against published measurements, most of them taken from abstracts or at second hand: a crystal's lowest limit in shear differed from the stress at an indenter's first pop-in by 38% (1.9 GPa) at the median of 22 crystals, and was the higher in 12, and the order was right in 83% of the pairs whose measurements differ by over 30%. In a sample of cases, a finer k-mesh with less smearing moved most peaks by under 1%, but several metals' by up to 7%. Where a curve pauses, the mesh can also decide whether that pause counts as the first peak, and so change the value severalfold. Single points in a second code, our DFT code, on the same structures gave most peak stresses within 2%, and all over 1 GPa within 6%. Where PBEsol's peak was estimated in the same way as HSE06's, as a test, it missed that functional's own by 1% at the median, but by over 10% in a few cases.", "peak_stress_GPa": {"r2SCAN": 6.96, "PBEsol": 5.87, "RPBE": 5.47, "HSE06": 7.17}, "agreement": "The methods span 1.7 GPa, or 27% of their mean size.", "strain_at_the_peak_percent": {"r2SCAN": 31.5, "PBEsol": 30.0, "RPBE": 31.5}, "how_the_path_ends": {"r2SCAN, PBEsol and RPBE": "The stress passes through a smooth peak."}, "earlier_instability": "In r²SCAN no tested phonon or long wave is clearly unstable at a strain of 28.0%, where the stress is 97% of its highest.", "peak_stress_over_modulus_under_this_load_r2SCAN": 0.307, "unstrained_crystal": {"space_group": "F-43m (216)", "conventional_cell_to_which_the_indices_refer": {"r2SCAN": {"a_ang": 6.11}, "PBEsol": {"a_ang": 6.086}, "RPBE": {"a_ang": 6.255}}, "modulus_under_this_load_from_the_elastic_constants_r2SCAN_GPa": 22.7, "the_same_from_a_parabola_through_the_path's_first_three_points_r2SCAN_GPa": 22.5, "structure_r2SCAN": {"cell_ang": [[1.247, -2.16, 3.528], [1.247, 2.16, 3.528], [-2.494, 0.0, 3.528]], "atoms_ang": ["In 0.000 0.000 0.000", "As 0.000 0.000 2.646"]}}, "path_r2SCAN": {"columns": ["strain_percent", "stress_GPa", "energy_meV_per_atom", "volume_change_percent", "strain_along_z_percent", "the_In–As_bond_that_stretches_most_ang", "gap_eV"], "rows": ["0.0 | 0.0 | 0.0 | 0.0 | 0.0 | 2.646 | 0.0", "1.4 | 0.32 | 0.4 | 0.0 | 0.0 | 2.646 | 0.0", "3.5 | 0.83 | 2.5 | 0.0 | 0.0 | 2.647 | 0.0", "7.0 | 1.74 | 10.4 | -0.1 | 0.1 | 2.651 | 0.0", "10.5 | 2.72 | 24.2 | -0.2 | 0.2 | 2.657 | 0.0", "14.0 | 3.72 | 44.1 | -0.4 | 0.4 | 2.667 | 0.0", "17.5 | 4.7 | 70.4 | -0.5 | 0.8 | 2.682 | 0.0", "21.0 | 5.58 | 102.6 | -0.7 | 1.2 | 2.702 | 0.0", "24.5 | 6.24 | 139.9 | -0.9 | 1.7 | 2.727 | 0.0", "28.0 | 6.77 | 181.4 | -1.1 | 2.1 | 2.755 | 0.0", "31.5 | 6.96 | 224.8 | -1.4 | 2.4 | 2.789 | 0.0", "35.0 | 6.9 | 268.7 | -1.7 | 2.6 | 2.829 | 0.0", "38.5 | 6.41 | 310.5 | -2.1 | 2.6 | 2.874 | 0.0"]}, "tests_of_stability_r2SCAN": {"columns": ["strain_percent", "lowest_phonon", "stiffness_of_the_softest_long_wave_GPa"], "rows": ["28.0 | 0.90 THz at q = (0.5, 0.5, 0) | 0.9"]}, "path_PBEsol_strain_percent_and_stress_GPa": "0.0 0.0; 1.4 0.3; 3.5 0.77; 7.0 1.61; 10.5 2.51; 14.0 3.39; 17.5 4.24; 21.0 4.9; 24.5 5.48; 28.0 5.81; 30.0 5.87; 31.5 5.84; 33.2 5.7; 35.0 5.31", "path_RPBE_strain_percent_and_stress_GPa": "0.0 0.0; 1.4 0.28; 3.5 0.72; 7.0 1.5; 10.5 2.32; 14.0 3.14; 17.5 3.92; 21.0 4.57; 24.5 5.07; 28.0 5.41; 31.5 5.47; 35.0 5.31", "at_the_highest_stress_r2SCAN": {"space_group": "Cm (8)", "stresses_xx_yy_zz_yz_xz_xy_GPa_tension_positive": [0.02, 0.0, 0.0, 0.0, 6.96, 0.0], "bonds_in_the_cell_with_their_lengths_unstrained_and_here_ang": ["1 In–As: 2.65 to 2.79", "2 In–As: 2.65 to 2.68", "1 In–As: 2.65 to 2.60"], "structure": {"cell_ang": [[2.34, -2.11, 3.613], [2.34, 2.11, 3.613], [-1.346, 0.0, 3.613]], "atoms_ang": ["In -0.105 0.000 0.062", "As 0.938 0.000 2.648"]}}, "gaps_there_on_HSE06's_mesh_eV": {"HSE06": 0.0, "r2SCAN": 0.0}, "run_times": ["r²SCAN relaxation of the crystal, in VASP (2 atoms): 173 s on 16 vCPUs (AMD EPYC).", "r²SCAN relaxations along the path, in VASP, 3 runs (2 atoms): 1,390 to 2,047 s each on 16 vCPUs (AMD EPYC).", "r²SCAN single point at the peak, and a trial of moments, in VASP (2 atoms): 1,185 s on 16 vCPUs (AMD EPYC).", "HSE06 single point at the peak, in VASP (2 atoms): 1,168 s on 32 vCPUs (AMD EPYC).", "r²SCAN single point at the peak, in VASP (2 atoms): 31 s on 16 vCPUs (AMD EPYC).", "r²SCAN phonons and stiffness of the unstrained crystal, in VASP (32 atoms): 4,674 s on 32 vCPUs (AMD EPYC).", "r²SCAN phonons and stiffness of the strained crystal, in VASP (32 atoms): 20,338 s on 32 vCPUs (AMD EPYC).", "PBEsol relaxation of the crystal, in VASP (2 atoms): 38 s on 16 vCPUs (AMD EPYC).", "PBEsol relaxations along the path, in VASP, 2 runs (2 atoms): 633 to 1,242 s each on 16 vCPUs (AMD EPYC, Intel Xeon).", "RPBE relaxation of the crystal, in VASP (2 atoms): 62 s on 16 vCPUs (AMD EPYC).", "RPBE relaxations along the path, in VASP, 2 runs (2 atoms): 410 to 1,236 s each on 16 vCPUs (AMD EPYC, Intel Xeon)."]}